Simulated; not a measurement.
{"reaction": "NbI5 + H → NbI4 + HI", "what": "Abstraction in the gas: H takes I from Nb.", "about": "One reaction of two uncharged molecules in the gas. The first is a precursor for atomic layer or chemical vapour deposition, a fragment of one or the product of its earlier exchanges, and the other a co-reactant, etchant, by-product or radical that it may meet. Such reactions run where doses overlap, and are only analogues of those on a surface. The reaction was listed by rule, so the same pair may react faster in another way, and its molecules may never have been made. Each is taken as a monomer, though some, such as BH3 and many of Al's, dimerise. Formulas show which atoms are joined, and no multiple bonds.", "method": {"program": "PySCF 2.15.1, in Gaussian basis sets with density fitting. Elements beyond Kr have scalar-relativistic core potentials, and lighter ones no relativity.", "search": "The learned potential OrbMol-v2 searched each molecule's shapes, conformers and spins. It sought the path from random guesses with the bonds half made, and by drawing the free molecules together, and followed each saddle down on both sides. Isomers of one complex are taken to interconvert freely.", "structures": "The lowest few forms of each molecule and the lowest path's saddles were relaxed in ωB97X-D3(BJ), in def2-TZVP with def2-SVP on C and H. So were that path's intermediates, and the reactants' complex and the deepest one where the potential binds them by over 34 kJ/mol, in one whole spin. That functional also gave the harmonic vibrations (by finite differences), the dipoles, the Mayer bond orders and the Hirshfeld charges, whose free atoms are spherical, spin-restricted Hartree–Fock ones.", "energies": "Single points on those structures in def2-TZVPD, with no counterpoise correction. ωB97M-V is the main method, and each molecule has the spin that is lowest in it. Open shells are unrestricted, and so is a singlet saddle, pair's complex or molecule with a partly filled d shell, where ωB97X-D3(BJ) finds that lower. Those states were tested for stability only in that functional, from which the others start. The d⁰ molecules of Cr, Ru and Os were tested too, unless a doubt says otherwise, but are taken as open shells only where all four functionals prefer that by 8 kJ/mol or more, since exact exchange favours it. Other singlet molecules are restricted and untested. r²SCAN has no exact exchange, and usually puts barriers too low. Spin–orbit coupling is left out, but for the levels of free O, OH and halogen atoms, which are from separate first-order PBE0 runs in our DFT code.", "CCSD(T)": "On restricted Hartree–Fock orbitals with a frozen core, in def2-TZVPP, plus MP2's change on going to def2-QZVPP. It isn't extrapolated to a complete basis. Transition metals' outer s and p shells, and the d shells of Ga to Br and In to I, are correlated in these valence bases with no counterpoise correction, which overbinds their saddles and complexes (by up to 26 kJ/mol, or 39%, in a few tests in MP2).", "thermal_terms": "Ideal gases at 1 bar, of rigid rotors with unscaled harmonic vibrations, each in one conformer. The entropy of modes under about 100 cm⁻¹ is damped by Grimme's formula. All the methods share these terms.", "rates": "Transition-state theory from the free reactants over each saddle, with Eckart's tunnelling. That is in series with their meeting, as hard spheres 5 Å across, and with the products' parting, by detailed balance with such a meeting (or for a single product, with its falling apart at kT/h). They're forward rates, in the limit of high pressure, with any complex in a steady state. An error of 10 kJ/mol changes one eightfold at 300 °C. The shared entropies' error can be tenfold too, and isn't in the spread."}, "known_errors": ["Against measurements on small molecules, ωB97M-V missed three of our five marks. Its reaction enthalpies are off by 7 kJ/mol on average (8%) in 27 cases with no transition metal, which passed, and by 20 (24%) in 14 with one, which missed. Its 16 rates of abstraction are off threefold on average, which passed. Its 12 other rates are off twentyfold, and their changes between like cases by 106%, which missed. The worst are its only two of transition metals: Ti(NMe2)4 with NH3 is ten million times too slow, for no known reason, and Fe(CO)4 with H2, which changes spin, 20,000 times too fast. Its 20 activation energies are off by 7 kJ/mol (42%), which missed. In that order CCSD(T), which lacks that Ti case, is off by 6%, 16%, elevenfold, eightfold and 21%. Four more cases have no calculated rate. Nearly all the rates are of silanes and germanes, and none is of Mo, W, Ru, Rh or Ir, nor of an exchange between centres, a silylation, an addition to an oxo or a transfer of O.", "In 47 random cases with a rate, most of them small, a separate search from other random starts gave one over ten times higher in 1 (2%), by 300,000 times, and over ten times lower in 2.", "DFT refines only the potential's lowest saddle for a stage, unless that fails. "], "molecules": {"NbI5": {"spin": "singlet", "reacting_bonds": ["Nb–I 2.60 Å, order 1.27"], "charges_e": ["Nb +0.46"], "dipole_D": 0.14, "symmetry_number": 6}, "H": {"spin": "doublet", "dipole_D": 0.0, "symmetry_number": 1}, "NbI4": {"spin": "doublet", "charges_e": ["Nb +0.40"], "dipole_D": 0.01, "symmetry_number": 12}, "HI": {"spin": "singlet", "reacting_bonds": ["H–I 1.61 Å, order 0.99"], "dipole_D": 0.51, "symmetry_number": 1}}, "reaction_enthalpy_at_298_K_kJ_mol": {"ωB97M-V": -198.3, "PW6B95-D3(BJ)": -160.2, "PBE0-D3(BJ)": -159.6, "r²SCAN-D4": -156.7, "CCSD(T)": -166.6, "range": "41.6 kJ/mol, 25% of their mean size", "signs": "agree"}, "of_which_zero_point_kJ_mol": 12.5, "reaction_entropy_at_298_K_J_mol_K": 43.0, "ωB97M-V_reaction_free_energy_at_1_bar_kJ_mol": {"100 °C": -214.5, "200 °C": -218.7, "300 °C": -222.7, "400 °C": -226.4}, "paths": [{"whole_spin": "doublet", "tries": 240, "path": "The lowest found. A lower one may exist.", "stages": [{"saddle_between": "the reactants' complex and the products' complex, by descents in DFT", "imaginary_mode_cm-1": "73i", "enthalpy_over_the_free_reactants_at_298_K_kJ_mol": {"ωB97M-V": 1.0, "PW6B95-D3(BJ)": -5.3, "PBE0-D3(BJ)": -6.2, "r²SCAN-D4": -11.2, "range": "12.2 kJ/mol, of values near zero", "signs": "too near zero to tell"}, "of_which_zero_point_kJ_mol": 1.6, "entropy_at_298_K_J_mol_K": -66.6, "parting": ["Nb–I 2.64 Å, order 1.27"], "forming": ["H–I 3.01 Å, order 0.03"], "charge_on_the_first_reactants_atoms_e": -0.01, "spin_on_them": 0.12, "structure_Å": "Nb 0.00 0.00 0.00; I -0.11 0.52 -2.52; I -2.32 1.17 0.48; I 1.14 1.78 1.53; I 2.33 -1.23 -0.21; I -1.04 -2.25 0.80; H -2.78 2.12 -2.34"}]}], "rates": {"°C": [100, 200, 300, 400], "log10_rate_constant_cm3_per_molecule_and_s": {"ωB97M-V": [-10.1, -9.9, -9.8, -9.7], "PW6B95-D3(BJ)": [-9.3, -9.3, -9.3, -9.3], "PBE0-D3(BJ)": [-9.2, -9.2, -9.2, -9.2], "r²SCAN-D4": [-8.8, -8.9, -8.9, -8.9], "range": [1.3, 1.0, 0.9, 0.8]}, "ωB97M-V_log10_chance_per_collision": [-1.4, -1.3, -1.2, -1.2], "ωB97M-V_limited_at_300_°C_by": "a saddle", "ωB97M-V_tunnelling_factor_at_the_highest_saddle": [1.0, 1.0, 1.0, 1.0]}, "run_times": ["search over shapes, conformers and spins, with the learned potential OrbMol-v2, 3 runs (2 to 6 atoms): 7 to 17 s each on 4 vCPUs (AMD EPYC, Intel Xeon).", "ωB97X-D3(BJ) relaxations and vibrations, and single points in four functionals, in PySCF (6 atoms): 2,190 s on 8 vCPUs (AMD EPYC).", "ωB97X-D3(BJ) relaxations and vibrations, and single points in four functionals, in PySCF, 2 runs (1 to 2 atoms): 3 to 11 s each on 4 vCPUs (AMD EPYC).", "ωB97X-D3(BJ) relaxations and vibrations, and single points in four functionals, in PySCF (5 atoms): 2,119 s on 16 vCPUs (Intel Xeon).", "search for a reaction's path, with the learned potential OrbMol-v2, 2 runs (7 atoms): 108 to 297 s each on 16 vCPUs (AMD EPYC).", "ωB97X-D3(BJ) saddle search and vibrations, and single points in four functionals, in PySCF, 2 runs (7 atoms): 11,779 to 25,306 s each on 8 vCPUs (Intel Xeon).", "CCSD(T) in a triple-zeta basis, and MP2 in that and a quadruple-zeta one, in PySCF, 2 runs (5 to 6 atoms): 2,899 to 5,202 s each on 32 vCPUs (AMD EPYC).", "CCSD(T) in a triple-zeta basis, and MP2 in that and a quadruple-zeta one, in PySCF, 2 runs (1 to 2 atoms): 2 to 5 s each on 4 vCPUs (AMD EPYC)."]}